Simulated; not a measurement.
{"material": "I4/mcm Hf₂Si(101) on Pnma BiF₃(010)", "family": "metals on semiconductors and insulators", "design": {"substrate": "BiF3", "film": "Hf2Si", "fit": 1}, "method": "One abrupt interface between two stoichiometric slabs in vacuum, at 0 K, with the film strained to the substrate. Indices are on the axes of each space group's standard setting. Each crystal was relaxed beforehand in r²SCAN+rVV10 in VASP. The learned potential PET-MAD ranked its faces and endings, and with D3 chose the arrangement, and but for magnetic metals and some other magnets set the film's thinning and inner displacements and each slab's far face, which DFT holds as they are. r²SCAN+rVV10 in our DFT code (PAW, 480 eV, dipole correction) relaxed up to 6 Å on each side of the interface, and the same atoms of each slab alone, for up to three pairs of endings. The values are those of the pair with the highest work of separation less the cost of its two cuts, which is the potential's less what the bare slabs gain in DFT. Band edges are those of the unstrained bulk crystals in HSE06, plus any spin–orbit shift, lined up by the atoms' potentials in each slab's middle, and followed to the interface along any field there. The spin–orbit shifts of BiF₃ are HSE06's own, on that build. They're how far the whole zone's edges move, against the mean potential, when the coupling is turned on.", "check_against_measurements": {"summary": "The barriers were compared with published measurements on 249 pairs, whatever face was measured and with a pair's two barriers related by its measured gap, and were 0.45 eV off for electrons and 0.53 for holes (root mean square), with the largest misses on wide gaps. Their differences between two substrates under one metal beat predicting none, though for electrons only narrowly without the gaps of over 5 eV, but those between two metals on one substrate didn't: they were 0.44 eV off against 0.38, though 70% of those measured at 0.2 eV or more had the right sign. The works were compared with those of 62 pairs, mostly from liquid drops on ceramics or glass and then raised by 28% (the median by which the solid metals' calculated surface energies exceed their liquids' measured surface tensions), and were 0.76 J/m² too high on average, most of all on nitrides, SiC and diamond, and their differences were worse than predicting none (1.04 against 0.54 J/m²). The dipole is unchecked. Where two metals' barriers were calculated to differ by 0.65 eV or more, the measured difference was typically a third of that, so a ranking of metals is the calculation's, and may not hold in real contacts. The 25 electron barriers that were calculated at 0.6 eV or less, with 1.5 eV or more for holes, were 0.5 eV too low on average. About a fifth of the library was added after this comparison: most of its magnets, ordered alloys and semimetals, every crystal of over 24 atoms, and those with Pr, Nd or a noble gas. Eleven electron barriers with those metals, seven of them Cr's, were then 0.77 eV off, or 0.43 without Cr on BN, which was 2.2 eV too low. Three more were stopped unfinished.", "properties": {"electron barrier": {"bar": "missed, with an error in a change of substrate of 0.63 eV, against a bar of 0.40 and 1.31 for predicting no change", "least_change_taken_as_resolved": "0.65 eV"}, "hole barrier": {"bar": "missed, with an error in a change of substrate of 0.80 eV, against a bar of 0.40 and 1.71 for predicting no change", "least_change_taken_as_resolved": "0.8 eV"}}, "failed": {"a barrier's change between two metals on one substrate": "an error of 0.44 eV, against a bar of 0.40 and 0.38 for predicting no change", "work of separation": "an error in a change of 1.04 J/m², against a bar of 0.45 and 0.54 for predicting no change"}}, "known_limit": "Against measurements of liquid metals on crystals with a gap, this method's works of separation did worse than predicting no change. They are those of ideal, clean faces, and can be many times the measured ones, above all on diamond, SiC and nitrides.", "warnings": ["Nothing tests how far the two crystals would react in time, or whether this interface could be grown. Other faces, endings or oxygen contents can give very different values."], "caution": "Some of these results are doubtful; see the notes after them.", "substrate": {"formula": "BiF3", "space_group": "Pnma", "lattice_lengths_A": [6.781, 7.146, 4.369], "face": "(010)", "cells_in_the_ending": 1, "outer_planes_before_relaxing": "F₂, Bi₂F₂ at 1.3 Å, F₂ at 2.6 Å", "on_the_relaxed_bare_face": "each element's outermost atom lies at a depth of 0.0 Å for F and 1.3 Å for Bi", "hse06_gap_eV": 5.42, "r2scan_rvv10_gap_without_spin_orbit_coupling_eV": 5.67, "spin_orbit_coupling_included": true, "bare_ionisation_energy_eV": 9.49, "bare_electron_affinity_eV": 4.08}, "film": {"formula": "Hf2Si", "space_group": "I4/mcm", "lattice_lengths_A": [6.538, 6.538, 5.157], "face": "(101)", "cells_in_the_ending": 1, "outer_planes_before_relaxing": "Hf, Si at 0.4 Å, Hf at 0.8 Å, Hf at 2.0 Å", "on_the_relaxed_bare_face": "each element's outermost atom lies at a depth of 0.0 Å for Hf and 0.2 Å for Si", "note": "The lattice lengths are the unstrained crystal's, and the bare levels the strained film's.", "bare_work_function_eV": 3.55}, "fit": "2 cells of Hf₂Si(101) on 2 of BiF₃(010), with [010] along [100], in 59.3 Å² and 132 atoms; the film is strained by +5.0% and +3.7% in the plane and −1.8% along its normal", "values": {"electron_barrier_eV": 1.72, "hole_barrier_eV": 3.69, "work_of_separation_J_per_m2": 2.51, "shortest_distance_across_A": 1.95, "interface_dipole_eV": -2.25}, "standard_errors": {}, "definitions": {"electron_barrier_eV": "The substrate's conduction edge less the Fermi level.", "hole_barrier_eV": "The Fermi level less the substrate's valence edge.", "work_of_separation_J_per_m2": "The energy to part the interface into two relaxed slabs, with the film still strained.", "shortest_distance_across_A": "The shortest distance between an atom of the substrate and one of the film.", "interface_dipole_eV": "How far joining raises the film's levels against the substrate's, from where a common vacuum level puts them."}, "search": ["the learned potential PET-MAD, with D3's dispersion, relaxed 32 placings, and has a work of separation of 2.46 J/m² for this one", "BiF₃ ends, before relaxing and in one cell of its face, in F₂, Bi₂F₂ at 1.3 Å, F₂ at 2.6 Å", "Hf₂Si ends, before relaxing and in one cell of its face, in Hf, Si at 0.4 Å, Hf at 0.8 Å, Hf at 2.0 Å"], "other_endings": [], "bonding": "shortest distance across 1.95 Å (Hf–F, the film's atom first); contacts within 1.17 times their covalent radii and 0.7 Å of both atoms' shortest: Hf–F 16.9 per nm² at 1.95–2.26 Å, Si–Bi 3.4 per nm² at 2.68–2.83 Å", "structure": {"cell_A": [[0.0, 6.781, 0.0], [-8.739, 0.0, 0.0], [0.0, 0.0, 48.0]], "symbols": "F F Bi Bi F F F F F F Bi Bi F F F F F F Bi Bi F F F F F F Bi Bi F F F F F F Bi Bi F F F F F F Bi Bi F F F F F F Bi Bi F F F F F F Bi Bi F F F F F F Bi Bi F F F F F F Bi Bi F F F F F F Bi Bi F F F F F F Bi Bi F F F F Hf Si Hf Hf Si Hf Hf Si Hf Hf Si Hf Hf Si Hf Hf Si Hf Hf Si Hf Hf Si Hf Hf Si Hf Hf Si Hf Hf Si Hf Hf Si Hf", "substrate_atoms": 96, "positions_from_the_learned_potential_A": [[-1.69, 4.44, 7.42], [-0.5, 1.04, 7.42], [-0.41, 5.99, 8.7], [-1.79, 2.6, 8.71], [-4.06, 3.41, 8.76], [-2.49, 0.02, 8.77], [-0.46, 1.08, 10.05], [-1.73, 4.47, 10.05], [-3.96, 5.68, 11.02], [-2.6, 2.29, 11.02], [-4.08, 0.84, 12.32], [-2.49, 4.24, 12.32], [-0.3, 3.29, 12.33], [-1.88, 6.68, 12.33], [-2.61, 2.28, 13.64], [-3.94, 5.67, 13.64], [-1.76, 4.5, 14.61], [-0.43, 1.11, 14.61], [-0.3, 5.9, 15.91], [-1.89, 2.51, 15.91], [-4.07, 3.49, 15.91], [-2.48, 0.1, 15.91], [-0.43, 1.11, 17.21], [-1.76, 4.5, 17.21], [-3.94, 5.67, 18.18], [-2.61, 2.28, 18.18], [-4.07, 0.88, 19.48], [-2.48, 4.27, 19.48], [-0.3, 3.29, 19.48], [-1.88, 6.68, 19.48], [-2.61, 2.28, 20.78], [-3.94, 5.67, 20.78], [-1.76, 4.5, 21.75], [-0.43, 1.11, 21.75], [-0.25, 5.84, 22.92], [-1.94, 2.45, 23.02], [-4.15, 3.34, 23.11], [-2.47, 0.17, 23.04], [-0.11, 1.29, 24.25], [-1.99, 4.62, 24.36], [-4.37, 4.87, 25.85], [-2.2, 2.42, 25.58], [-3.8, 0.5, 28.26], [-2.25, 4.44, 26.51], [-0.07, 3.74, 26.53], [-1.72, 6.53, 25.99], [-0.92, 3.73, 29.04], [-2.94, 4.56, 30.12], [-6.06, 4.44, 7.42], [-4.87, 1.04, 7.42], [-4.78, 5.99, 8.7], [-6.16, 2.6, 8.71], [-8.43, 3.41, 8.76], [-6.86, 0.02, 8.77], [-4.82, 1.08, 10.05], [-6.1, 4.47, 10.05], [-8.33, 5.68, 11.02], [-6.97, 2.29, 11.02], [-8.44, 0.84, 12.32], [-6.86, 4.24, 12.32], [-4.67, 3.29, 12.33], [-6.25, 6.68, 12.33], [-6.98, 2.28, 13.64], [-8.31, 5.67, 13.64], [-6.13, 4.5, 14.61], [-4.8, 1.11, 14.61], [-4.66, 5.9, 15.91], [-6.26, 2.51, 15.91], [-8.44, 3.49, 15.91], [-6.85, 0.1, 15.91], [-4.8, 1.11, 17.21], [-6.13, 4.5, 17.21], [-8.31, 5.67, 18.18], [-6.98, 2.28, 18.18], [-8.44, 0.88, 19.48], [-6.85, 4.27, 19.48], [-4.67, 3.29, 19.48], [-6.25, 6.68, 19.48], [-6.98, 2.28, 20.78], [-8.31, 5.67, 20.78], [-6.13, 4.5, 21.75], [-4.8, 1.11, 21.75], [-4.66, 5.91, 22.99], [-6.25, 2.4, 23.04], [-8.51, 3.57, 23.06], [-6.83, 0.03, 22.84], [-4.92, 0.92, 24.3], [-6.29, 4.58, 24.31], [-8.13, 5.92, 25.32], [-6.8, 2.41, 25.63], [-8.57, 1.07, 26.41], [-6.59, 4.6, 26.5], [-5.21, 3.53, 28.35], [-6.62, 0.06, 27.0], [-7.48, 2.05, 28.91], [-0.25, 6.23, 28.19], [-4.17, 3.54, 40.58], [-6.79, 4.75, 40.41], [-0.67, 3.6, 39.89], [-2.47, 5.74, 38.79], [-5.16, 4.68, 38.35], [-7.86, 5.76, 37.99], [-0.79, 3.6, 36.75], [-3.45, 4.69, 36.37], [-1.76, 0.21, 35.97], [-7.86, 5.76, 34.78], [-1.79, 4.66, 34.39], [-4.43, 5.74, 33.98], [-1.76, 0.22, 32.8], [-0.09, 4.7, 32.35], [-2.8, 3.57, 32.07], [-4.56, 5.84, 30.83], [-7.12, 4.85, 30.5], [-1.06, 5.69, 29.96], [-8.54, 0.15, 40.58], [-2.42, 1.36, 40.41], [-5.04, 0.21, 39.89], [-6.84, 2.35, 38.79], [-0.79, 1.29, 38.35], [-3.49, 2.37, 37.99], [-5.16, 0.21, 36.75], [-7.82, 1.3, 36.37], [-6.13, 3.6, 35.97], [-3.49, 2.34, 34.78], [-6.15, 1.29, 34.39], [-0.07, 2.38, 33.98], [-6.13, 3.58, 32.72], [-4.45, 1.3, 32.35], [-7.17, 0.27, 32.08], [-0.02, 2.52, 30.64], [-2.61, 1.29, 30.48], [-5.58, 2.27, 29.92]], "relaxed_positions_A": [[-1.69, 4.44, 7.42], [-0.5, 1.04, 7.42], [-0.41, 5.99, 8.7], [-1.79, 2.6, 8.71], [-4.06, 3.41, 8.76], [-2.49, 0.02, 8.77], [-0.46, 1.08, 10.05], [-1.73, 4.47, 10.05], [-3.96, 5.68, 11.02], [-2.6, 2.29, 11.02], [-4.08, 0.84, 12.32], [-2.49, 4.24, 12.32], [-0.3, 3.29, 12.33], [-1.88, 6.68, 12.33], [-2.61, 2.28, 13.64], [-3.94, 5.67, 13.64], [-1.76, 4.5, 14.61], [-0.43, 1.11, 14.61], [-0.3, 5.9, 15.91], [-1.89, 2.51, 15.91], [-4.07, 3.49, 15.91], [-2.48, 0.1, 15.91], [-0.43, 1.11, 17.21], [-1.76, 4.5, 17.21], [-3.94, 5.67, 18.18], [-2.61, 2.28, 18.18], [-4.07, 0.88, 19.48], [-2.48, 4.27, 19.48], [-0.3, 3.29, 19.48], [-1.88, 6.68, 19.48], [-2.61, 2.28, 20.78], [-3.94, 5.67, 20.78], [-1.76, 4.5, 21.75], [-0.43, 1.11, 21.75], [-0.22, 5.85, 22.93], [-1.96, 2.43, 22.99], [-4.08, 3.4, 23.14], [-2.38, 0.14, 23.09], [-0.19, 1.25, 24.22], [-1.8, 4.54, 24.28], [-4.03, 5.43, 25.4], [-2.22, 2.36, 25.51], [-3.74, 0.5, 28.03], [-2.27, 4.49, 26.36], [-0.18, 3.93, 26.45], [-1.44, 6.43, 25.97], [-1.31, 3.99, 29.06], [-3.32, 4.73, 30.15], [-6.06, 4.44, 7.42], [-4.87, 1.04, 7.42], [-4.78, 5.99, 8.7], [-6.16, 2.6, 8.71], [-8.43, 3.41, 8.76], [-6.86, 0.02, 8.77], [-4.82, 1.08, 10.05], [-6.1, 4.47, 10.05], [-8.33, 5.68, 11.02], [-6.97, 2.29, 11.02], [-8.44, 0.84, 12.32], [-6.86, 4.24, 12.32], [-4.67, 3.29, 12.33], [-6.25, 6.68, 12.33], [-6.98, 2.28, 13.64], [-8.31, 5.67, 13.64], [-6.13, 4.5, 14.61], [-4.8, 1.11, 14.61], [-4.66, 5.9, 15.91], [-6.26, 2.51, 15.91], [-8.44, 3.49, 15.91], [-6.85, 0.1, 15.91], [-4.8, 1.11, 17.21], [-6.13, 4.5, 17.21], [-8.31, 5.67, 18.18], [-6.98, 2.28, 18.18], [-8.44, 0.88, 19.48], [-6.85, 4.27, 19.48], [-4.67, 3.29, 19.48], [-6.25, 6.68, 19.48], [-6.98, 2.28, 20.78], [-8.31, 5.67, 20.78], [-6.13, 4.5, 21.75], [-4.8, 1.11, 21.75], [-4.74, 5.98, 23.17], [-6.22, 2.59, 23.18], [-8.49, 3.55, 23.0], [-6.86, 0.04, 22.95], [-4.84, 1.07, 24.33], [-6.2, 4.56, 24.26], [-7.5, 6.47, 25.95], [-6.89, 2.34, 25.51], [-8.64, 1.46, 26.33], [-6.3, 5.34, 27.72], [-5.22, 3.37, 28.45], [-6.72, 0.88, 28.11], [-8.0, 2.63, 28.92], [-0.46, 6.78, 28.42], [-4.53, 3.73, 40.54], [-7.14, 4.94, 40.38], [-1.03, 3.8, 39.85], [-2.83, 5.93, 38.76], [-5.52, 4.87, 38.32], [-8.22, 5.95, 37.96], [-1.15, 3.79, 36.72], [-3.81, 4.88, 36.34], [-2.12, 0.4, 35.93], [-8.2, 5.93, 34.71], [-2.13, 4.84, 34.34], [-4.8, 5.9, 33.93], [-2.12, 0.41, 32.75], [-0.5, 4.89, 32.33], [-3.15, 3.75, 32.05], [-4.88, 6.0, 30.85], [-7.35, 5.14, 30.34], [-1.42, 5.9, 29.87], [-8.9, 0.34, 40.54], [-2.77, 1.55, 40.38], [-5.4, 0.4, 39.85], [-7.19, 2.54, 38.76], [-1.15, 1.48, 38.32], [-3.85, 2.56, 37.96], [-5.52, 0.4, 36.72], [-8.18, 1.49, 36.34], [-6.49, 3.79, 35.93], [-3.85, 2.53, 34.74], [-6.51, 1.49, 34.35], [-0.43, 2.57, 33.95], [-6.53, 3.76, 32.64], [-4.84, 1.52, 32.28], [-7.54, 0.49, 32.05], [-0.42, 2.68, 30.66], [-3.05, 1.42, 30.46], [-6.12, 2.05, 29.71]], "largest_force_eV_per_A": 0.074}, "notes_on_the_results": {"warnings": ["The joined cell has rearranged, moving an atom of F in BiF₃ by 2.5 Å, and another search could end elsewhere.", "The crystals have begun to react or mix, and the values include that. These atoms have lost at least half of their shortest bonds to their own crystal, and are bonded to the other: 2 Bi of BiF₃ (from F to Si) and 5 F of BiF₃ (from Bi to Hf).", "The comparison with measurements had no search of the whole zone, and took every spin–orbit shift from r²SCAN, so it doesn't test how the edges of BiF₃ are found here."]}, "run_times": ["structure search with the learned potential PET-MAD and D3 (132 atoms): 595 s on 16 vCPUs (AMD EPYC).", "r²SCAN+rVV10 potentials and edges of a bulk crystal in our DFT code (16 atoms): 6 s on 16 vCPUs (AMD EPYC).", "HSE06 band edges of a bulk crystal in our DFT code (16 atoms): 12 s on 16 vCPUs (Intel Xeon).", "r²SCAN+rVV10 relaxation of a slab in our DFT code, 5 runs (36 to 132 atoms): 111 to 1,542 s each on 16 vCPUs (AMD EPYC, Intel Xeon).", "r²SCAN+rVV10 single point of a slab in our DFT code, 3 runs (36 to 132 atoms): 47 to 884 s each on 16 vCPUs (AMD EPYC, Intel Xeon).", "HSE06 band edges of BiF₃, at listed points and over the zone, in our DFT code (16 atoms): 13 s on 16 vCPUs (AMD EPYC).", "HSE06 band edges of BiF₃ over the zone, without and with spin–orbit coupling, each started from r²SCAN, in our DFT code (16 atoms): 72 s on 16 vCPUs (Intel Xeon)."]}